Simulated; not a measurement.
{"material": "Pm-3m ScAl₃(100) on I4/mcm KN₃(112)", "family": "metals on semiconductors and insulators", "design": {"substrate": "KN3", "film": "ScAl3", "fit": 1}, "method": "One abrupt interface between two stoichiometric slabs in vacuum, at 0 K, with the film strained to the substrate. Indices are on the axes of each space group's standard setting. Each crystal was relaxed beforehand in r²SCAN+rVV10 in VASP. The learned potential PET-MAD ranked its faces and endings, and with D3 chose the arrangement, and but for magnetic metals and some other magnets set the film's thinning and inner displacements and each slab's far face, which DFT holds as they are. r²SCAN+rVV10 in our DFT code (PAW, 480 eV, dipole correction) relaxed up to 6 Å on each side of the interface, and the same atoms of each slab alone, for up to three pairs of endings. The values are those of the pair with the highest work of separation less the cost of its two cuts, which is the potential's less what the bare slabs gain in DFT. Band edges are those of the unstrained bulk crystals in HSE06, plus any spin–orbit shift from r²SCAN in VASP, lined up by the atoms' potentials in each slab's middle, and followed to the interface along any field there.", "check_against_measurements": {"summary": "The barriers were compared with published measurements on 249 pairs, whatever face was measured and with a pair's two barriers related by its measured gap, and were 0.45 eV off for electrons and 0.53 for holes (root mean square), with the largest misses on wide gaps. Their differences between two substrates under one metal beat predicting none, though for electrons only narrowly without the gaps of over 5 eV, but those between two metals on one substrate didn't: they were 0.44 eV off against 0.38, though 70% of those measured at 0.2 eV or more had the right sign. The works were compared with those of 62 pairs, mostly from liquid drops on ceramics or glass and then raised by 28% (the median by which the solid metals' calculated surface energies exceed their liquids' measured surface tensions), and were 0.76 J/m² too high on average, most of all on nitrides, SiC and diamond, and their differences were worse than predicting none (1.04 against 0.54 J/m²). The dipole is unchecked. Where two metals' barriers were calculated to differ by 0.65 eV or more, the measured difference was typically a third of that, so a ranking of metals is the calculation's, and may not hold in real contacts. The 25 electron barriers that were calculated at 0.6 eV or less, with 1.5 eV or more for holes, were 0.5 eV too low on average. About a fifth of the library was added after this comparison: most of its magnets, ordered alloys and semimetals, every crystal of over 24 atoms, and those with Pr, Nd or a noble gas. Eleven electron barriers with those metals, seven of them Cr's, were then 0.77 eV off, or 0.43 without Cr on BN, which was 2.2 eV too low. Three more were stopped unfinished.", "properties": {"electron barrier": {"bar": "missed, with an error in a change of substrate of 0.63 eV, against a bar of 0.40 and 1.31 for predicting no change", "least_change_taken_as_resolved": "0.65 eV"}, "hole barrier": {"bar": "missed, with an error in a change of substrate of 0.80 eV, against a bar of 0.40 and 1.71 for predicting no change", "least_change_taken_as_resolved": "0.8 eV"}}, "failed": {"a barrier's change between two metals on one substrate": "an error of 0.44 eV, against a bar of 0.40 and 0.38 for predicting no change", "work of separation": "an error in a change of 1.04 J/m², against a bar of 0.45 and 0.54 for predicting no change"}}, "known_limit": "Against measurements of liquid metals on crystals with a gap, this method's works of separation did worse than predicting no change. They are those of ideal, clean faces, and can be many times the measured ones, above all on diamond, SiC and nitrides.", "warnings": ["Nothing tests how far the two crystals would react in time, or whether this interface could be grown. Other faces, endings or oxygen contents can give very different values."], "caution": "Some of these results are doubtful; see the notes after them.", "substrate": {"formula": "KN3", "space_group": "I4/mcm", "lattice_lengths_A": [6.058, 6.058, 6.907], "face": "(112)", "cells_in_the_ending": 1, "outer_planes_before_relaxing": "N, K₂N₄ at 0.7 Å, N at 1.5 Å, N at 2.7 Å", "on_the_relaxed_bare_face": "each element's outermost atom lies at a depth of 0.0 Å for N and 0.6 Å for K", "hse06_gap_eV": 5.52, "r2scan_rvv10_gap_without_spin_orbit_coupling_eV": 4.62, "spin_orbit_coupling_included": false, "bare_ionisation_energy_eV": 5.5, "bare_electron_affinity_eV": -0.02}, "film": {"formula": "ScAl3", "space_group": "Pm-3m", "lattice_lengths_A": [4.079, 4.079, 4.079], "face": "(100)", "cells_in_the_ending": 1, "outer_planes_before_relaxing": "ScAl, Al₂ at 2.0 Å", "on_the_relaxed_bare_face": "each element's outermost atom lies at a depth of 0.0 Å for Sc and 0.2 Å for Al", "note": "The lattice lengths are the unstrained crystal's, and the bare levels the strained film's.", "bare_work_function_eV": 3.65}, "fit": "6 cells of ScAl₃(100) on 2 of KN₃(112), with [011] along [11-1], in 94.3 Å² and 184 atoms; the film is strained by −1.0% and −4.6% in the plane and +1.8% along its normal", "values": {"electron_barrier_eV": 1.51, "hole_barrier_eV": 4.01, "work_of_separation_J_per_m2": 0.61, "shortest_distance_across_A": 2.27, "interface_dipole_eV": 2.16}, "standard_errors": {}, "definitions": {"electron_barrier_eV": "The substrate's conduction edge less the Fermi level.", "hole_barrier_eV": "The Fermi level less the substrate's valence edge.", "work_of_separation_J_per_m2": "The energy to part the interface into two relaxed slabs, with the film still strained.", "shortest_distance_across_A": "The shortest distance between an atom of the substrate and one of the film.", "interface_dipole_eV": "How far joining raises the film's levels against the substrate's, from where a common vacuum level puts them."}, "search": ["the learned potential PET-MAD, with D3's dispersion, relaxed 32 placings of 2 pairs of endings, and has a work of separation of 0.74 J/m² for this one", "KN₃ ends, before relaxing and in one cell of its face, in N, K₂N₄ at 0.7 Å, N at 1.5 Å, N at 2.7 Å", "ScAl₃ ends, before relaxing and in one cell of its face, in ScAl, Al₂ at 2.0 Å"], "other_endings": ["in the same DFT with ScAl₃ ending in Al₂, ScAl at 2.0 Å, which ranks 0.21 J/m² behind: electron barrier 2.47 eV, hole barrier 3.05 eV, dipole +1.90 eV and work of separation 0.44 J/m², with a bare work function of 4.36 eV for ScAl₃ and Al–N nearest across (its joined cell's furthest atom, of N, moved 0.30 Å)"], "bonding": "shortest distance across 2.27 Å (Sc–N, the film's atom first); contacts within 1.17 times their covalent radii and 0.7 Å of both atoms' shortest: Sc–N 4.2 per nm² at 2.27–2.31 Å, Al–K 2.1 per nm² at 3.65 Å, Sc–K 2.1 per nm² at 3.69 Å", "structure": {"cell_A": [[5.503, 0.0, 0.0], [0.0, 17.136, 0.0], [0.0, 0.0, 44.8]], "symbols": "N K K N N N N N N K K N N N N N N K K N N N N N N K K N N N N N N K K N N N N N N K K N N N N N N K K N N N N N N K K N N N N N N K K N N N N N N K K N N N N N N K K N N N N N N K K N N N N N N K K N N N N N N K K N N N N N Al Al Sc Al Al Al Sc Al Al Al Sc Al Al Al Sc Al Al Al Sc Al Al Al Sc Al Al Al Sc Al Al Al Sc Al Al Al Sc Al Al Al Sc Al Al Al Sc Al Al Al Sc Al Al Al Sc Al Al Al Sc Al Al Al Sc Al Al Al Sc Al Al Al Sc Al Al Al Sc Al", "substrate_atoms": 112, "positions_from_the_learned_potential_A": [[0.66, 6.43, 7.03], [2.35, 17.06, 7.6], [2.35, 4.36, 7.6], [5.17, 6.43, 7.65], [5.14, 2.14, 7.63], [5.13, 0.97, 7.64], [5.14, 3.32, 7.63], [4.17, 6.43, 8.27], [2.66, 2.14, 9.43], [4.56, 4.3, 10.28], [4.55, 17.13, 10.28], [1.78, 2.14, 10.21], [1.81, 6.42, 10.28], [1.81, 5.25, 10.29], [1.8, 7.6, 10.28], [0.9, 2.14, 11.0], [4.92, 6.43, 12.24], [1.25, -0.0, 12.98], [1.25, 4.28, 12.98], [4.0, 6.43, 12.98], [4.0, 2.14, 12.98], [4.0, 0.96, 12.98], [4.0, 3.32, 12.98], [3.08, 6.43, 13.72], [1.59, 2.14, 14.93], [3.42, 4.28, 15.67], [3.42, -0.0, 15.67], [0.67, 2.14, 15.67], [0.67, 6.43, 15.67], [0.67, 5.24, 15.67], [0.67, 7.61, 15.67], [5.25, 2.14, 16.41], [3.76, 6.43, 17.62], [0.08, -0.0, 18.36], [0.08, 4.28, 18.36], [2.84, 6.43, 18.36], [2.84, 2.14, 18.36], [2.84, 0.96, 18.36], [2.84, 3.32, 18.36], [1.92, 6.43, 19.1], [0.43, 2.17, 20.42], [2.46, 4.27, 20.92], [2.23, 0.05, 21.03], [5.04, 2.15, 21.18], [5.22, 6.42, 21.19], [5.21, 5.24, 21.19], [5.22, 7.59, 21.2], [4.14, 2.15, 21.95], [2.81, 6.43, 23.24], [4.82, 0.06, 23.85], [5.16, 4.2, 23.77], [1.97, 6.42, 24.04], [2.26, 2.41, 24.35], [1.49, 1.75, 23.78], [3.02, 3.09, 24.94], [1.08, 6.43, 24.83], [0.66, 14.99, 7.03], [2.35, 8.49, 7.6], [2.35, 12.93, 7.6], [5.17, 15.0, 7.65], [5.14, 10.71, 7.63], [5.13, 9.53, 7.64], [5.14, 11.89, 7.63], [4.17, 15.0, 8.27], [2.66, 10.71, 9.43], [4.56, 12.86, 10.28], [4.55, 8.56, 10.28], [1.78, 10.71, 10.21], [1.81, 14.99, 10.28], [1.81, 13.82, 10.29], [1.8, 16.17, 10.28], [0.9, 10.71, 11.0], [4.92, 14.99, 12.24], [1.25, 8.57, 12.98], [1.25, 12.85, 12.98], [4.0, 14.99, 12.98], [4.0, 10.71, 12.98], [4.0, 9.53, 12.98], [4.0, 11.89, 12.98], [3.08, 14.99, 13.72], [1.59, 10.71, 14.93], [3.42, 12.85, 15.67], [3.42, 8.57, 15.67], [0.67, 10.71, 15.67], [0.67, 14.99, 15.67], [0.67, 13.81, 15.67], [0.67, 16.18, 15.67], [5.25, 10.71, 16.41], [3.76, 14.99, 17.62], [0.08, 8.57, 18.36], [0.08, 12.85, 18.36], [2.84, 14.99, 18.36], [2.84, 10.71, 18.36], [2.84, 9.53, 18.36], [2.84, 11.89, 18.36], [1.92, 14.99, 19.1], [0.43, 10.67, 20.42], [2.23, 12.82, 21.01], [2.46, 8.56, 20.94], [5.04, 10.67, 21.18], [4.91, 14.98, 21.19], [4.9, 13.8, 21.19], [4.91, 16.16, 21.21], [4.14, 10.66, 21.94], [1.82, 14.97, 22.99], [5.11, 8.62, 23.81], [4.64, 12.71, 23.83], [2.49, 15.0, 23.95], [2.23, 10.5, 24.35], [2.93, 9.74, 24.93], [1.53, 11.24, 23.8], [3.21, 15.03, 24.9], [2.01, 16.43, 37.77], [2.01, 2.15, 37.76], [0.63, 0.72, 35.6], [3.38, 0.72, 35.67], [2.01, 16.43, 33.55], [2.0, 2.15, 33.56], [0.63, 0.73, 31.48], [3.38, 0.73, 31.5], [2.01, 16.41, 29.39], [2.01, 2.18, 29.39], [0.64, 0.73, 27.37], [3.4, 0.69, 27.49], [2.01, 5.01, 37.77], [2.01, 7.87, 37.76], [0.63, 6.44, 35.6], [3.38, 6.44, 35.67], [2.01, 5.01, 33.55], [2.0, 7.86, 33.56], [0.64, 6.44, 31.48], [3.39, 6.44, 31.49], [2.01, 5.03, 29.33], [2.01, 7.85, 29.33], [0.69, 6.44, 27.06], [3.44, 6.45, 27.42], [4.76, 2.16, 37.77], [4.76, 5.01, 37.76], [3.38, 3.58, 35.6], [0.63, 3.58, 35.67], [4.76, 2.15, 33.55], [4.76, 5.01, 33.56], [3.38, 3.59, 31.48], [0.63, 3.59, 31.49], [4.74, 2.18, 29.39], [4.76, 5.03, 29.34], [3.35, 3.53, 27.12], [0.6, 3.58, 27.48], [2.01, 10.72, 37.77], [2.01, 13.58, 37.76], [0.63, 12.15, 35.6], [3.38, 12.15, 35.67], [2.01, 10.72, 33.55], [2.0, 13.58, 33.56], [0.63, 12.14, 31.48], [3.38, 12.15, 31.5], [2.0, 10.7, 29.39], [2.01, 13.6, 29.39], [0.64, 12.15, 27.36], [3.4, 12.19, 27.49], [4.76, 7.87, 37.77], [4.76, 10.72, 37.76], [3.38, 9.29, 35.6], [0.63, 9.29, 35.67], [4.76, 7.86, 33.55], [4.76, 10.72, 33.56], [3.37, 9.28, 31.48], [0.62, 9.28, 31.49], [4.75, 7.85, 29.34], [4.74, 10.7, 29.39], [3.33, 9.35, 27.12], [0.58, 9.3, 27.48], [4.76, 13.58, 37.77], [4.76, 16.43, 37.76], [3.38, 15.0, 35.6], [0.63, 15.0, 35.67], [4.76, 13.58, 33.55], [4.76, 16.43, 33.56], [3.38, 15.0, 31.5], [0.63, 15.0, 31.51], [4.75, 13.6, 29.39], [4.75, 16.41, 29.39], [3.37, 15.01, 27.11], [0.61, 15.01, 27.42]], "relaxed_positions_A": [[0.66, 6.43, 7.03], [2.35, 17.06, 7.6], [2.35, 4.36, 7.6], [5.17, 6.43, 7.65], [5.14, 2.14, 7.63], [5.13, 0.97, 7.64], [5.14, 3.32, 7.63], [4.17, 6.43, 8.27], [2.66, 2.14, 9.43], [4.56, 4.3, 10.28], [4.55, 17.13, 10.28], [1.78, 2.14, 10.21], [1.81, 6.42, 10.28], [1.81, 5.25, 10.29], [1.8, 7.6, 10.28], [0.9, 2.14, 11.0], [4.92, 6.43, 12.24], [1.25, 0.0, 12.98], [1.25, 4.28, 12.98], [4.0, 6.43, 12.98], [4.0, 2.14, 12.98], [4.0, 0.96, 12.98], [4.0, 3.32, 12.98], [3.08, 6.43, 13.72], [1.59, 2.14, 14.93], [3.42, 4.28, 15.67], [3.42, 0.0, 15.67], [0.67, 2.14, 15.67], [0.67, 6.43, 15.67], [0.67, 5.24, 15.67], [0.67, 7.61, 15.67], [5.25, 2.14, 16.41], [3.76, 6.43, 17.62], [0.08, 0.0, 18.36], [0.08, 4.28, 18.36], [2.84, 6.43, 18.36], [2.84, 2.14, 18.36], [2.84, 0.96, 18.36], [2.84, 3.32, 18.36], [1.92, 6.43, 19.1], [0.43, 2.17, 20.28], [2.44, 4.26, 21.07], [2.18, 0.07, 21.14], [5.05, 2.15, 21.05], [5.19, 6.43, 21.16], [5.19, 5.25, 21.15], [5.19, 7.6, 21.16], [4.17, 2.14, 21.83], [2.67, 6.42, 23.04], [4.86, 0.04, 23.86], [5.22, 4.18, 23.84], [1.88, 6.43, 23.9], [2.23, 2.49, 24.14], [1.54, 1.76, 23.54], [2.89, 3.24, 24.76], [1.08, 6.43, 24.77], [0.66, 14.99, 7.03], [2.35, 8.49, 7.6], [2.35, 12.93, 7.6], [5.17, 15.0, 7.65], [5.14, 10.71, 7.63], [5.13, 9.53, 7.64], [5.14, 11.89, 7.63], [4.17, 15.0, 8.27], [2.66, 10.71, 9.43], [4.56, 12.86, 10.28], [4.55, 8.56, 10.28], [1.78, 10.71, 10.21], [1.81, 14.99, 10.28], [1.81, 13.82, 10.29], [1.8, 16.17, 10.28], [0.9, 10.71, 11.0], [4.92, 14.99, 12.24], [1.25, 8.57, 12.98], [1.25, 12.85, 12.98], [4.0, 14.99, 12.98], [4.0, 10.71, 12.98], [4.0, 9.53, 12.98], [4.0, 11.89, 12.98], [3.08, 14.99, 13.72], [1.59, 10.71, 14.93], [3.42, 12.85, 15.67], [3.42, 8.57, 15.67], [0.67, 10.71, 15.67], [0.67, 14.99, 15.67], [0.67, 13.81, 15.67], [0.67, 16.18, 15.67], [5.25, 10.71, 16.41], [3.76, 14.99, 17.62], [0.08, 8.57, 18.36], [0.08, 12.85, 18.36], [2.84, 14.99, 18.36], [2.84, 10.71, 18.36], [2.84, 9.53, 18.36], [2.84, 11.89, 18.36], [1.92, 14.99, 19.1], [0.43, 10.68, 20.28], [2.17, 12.79, 21.14], [2.44, 8.58, 21.07], [5.04, 10.69, 21.05], [4.84, 14.99, 21.08], [4.84, 13.82, 21.09], [4.85, 16.17, 21.08], [4.15, 10.7, 21.83], [1.63, 15.02, 23.03], [5.23, 8.69, 23.84], [4.79, 12.77, 23.87], [2.43, 15.01, 23.88], [2.23, 10.4, 24.14], [2.89, 9.64, 24.75], [1.54, 11.14, 23.56], [3.25, 15.0, 24.73], [1.98, 16.44, 37.63], [1.98, 2.16, 37.63], [0.6, 0.73, 35.47], [3.35, 0.73, 35.54], [1.98, 16.43, 33.42], [1.98, 2.15, 33.42], [0.6, 0.73, 31.34], [3.35, 0.73, 31.37], [1.99, 16.41, 29.26], [1.98, 2.18, 29.27], [0.61, 0.73, 27.26], [3.37, 0.71, 27.35], [1.98, 5.01, 37.63], [1.98, 7.87, 37.63], [0.6, 6.44, 35.47], [3.35, 6.44, 35.54], [1.98, 5.01, 33.42], [1.98, 7.87, 33.42], [0.61, 6.44, 31.34], [3.36, 6.44, 31.35], [1.98, 5.02, 29.22], [1.98, 7.86, 29.21], [0.64, 6.44, 27.0], [3.4, 6.44, 27.3], [4.73, 2.16, 37.63], [4.73, 5.01, 37.63], [3.35, 3.58, 35.47], [0.6, 3.58, 35.54], [4.73, 2.15, 33.42], [4.73, 5.01, 33.42], [3.35, 3.59, 31.35], [0.6, 3.59, 31.36], [4.71, 2.18, 29.27], [4.72, 5.02, 29.23], [3.31, 3.55, 27.01], [0.55, 3.57, 27.35], [1.98, 10.73, 37.63], [1.98, 13.58, 37.63], [0.6, 12.15, 35.47], [3.35, 12.15, 35.54], [1.98, 10.72, 33.42], [1.98, 13.58, 33.42], [0.6, 12.15, 31.34], [3.35, 12.15, 31.37], [1.98, 10.7, 29.26], [1.99, 13.6, 29.26], [0.61, 12.15, 27.26], [3.37, 12.17, 27.35], [4.73, 7.87, 37.63], [4.73, 10.72, 37.63], [3.35, 9.29, 35.47], [0.6, 9.29, 35.54], [4.73, 7.87, 33.42], [4.73, 10.72, 33.42], [3.35, 9.28, 31.35], [0.6, 9.29, 31.36], [4.72, 7.86, 29.23], [4.71, 10.7, 29.27], [3.31, 9.33, 27.01], [0.55, 9.3, 27.34], [4.73, 13.58, 37.63], [4.73, 16.44, 37.63], [3.35, 15.0, 35.47], [0.6, 15.0, 35.54], [4.73, 13.58, 33.42], [4.73, 16.43, 33.42], [3.35, 15.01, 31.37], [0.6, 15.01, 31.38], [4.72, 13.6, 29.27], [4.72, 16.41, 29.27], [3.35, 15.01, 27.0], [0.6, 15.01, 27.3]], "largest_force_eV_per_A": 0.042}, "notes_on_the_results": {"warnings": ["The joined cell has rearranged, moving an atom of N in KN₃ by 2.5 Å, and another search could end elsewhere."]}, "run_times": ["structure search with the learned potential PET-MAD and D3 (184 atoms): 636 s on 16 vCPUs (Intel Xeon).", "r²SCAN+rVV10 potentials and edges of a bulk crystal in our DFT code (8 atoms): 4 s on 16 vCPUs (AMD EPYC).", "HSE06 band edges of a bulk crystal in our DFT code (8 atoms): 11 s on 16 vCPUs (AMD EPYC).", "r²SCAN+rVV10 relaxation of a slab in our DFT code, 5 runs (72 to 184 atoms): 49 to 871 s each on 16 vCPUs (AMD EPYC, Intel Xeon).", "r²SCAN+rVV10 single point of a slab in our DFT code, 5 runs (72 to 184 atoms): 28 to 241 s each on 16 vCPUs (AMD EPYC, Intel Xeon)."]}